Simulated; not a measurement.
{"series": "Adsorption of HfCp(NMe2)3 on β-Si₃N₄(0001)", "what_changes": "how the surface is ended", "about": "These values are gathered from the members' own records, and the series may have further members that aren't given here. A pair of members is compared in the methods that have both. The methods disagree on it if two put it in opposite orders, each by more than any stated margin, and it's otherwise too close to tell if one is within that margin. Signs are counted likewise. A percentage is null where the mean size is within the margin. Agreement between methods doesn't show that they're right.", "quantities": [{"quantity": "adsorption energy, in eV", "methods_and_checks": ["Plane-wave PAW DFT, with one adsorbate in a periodic slab's cell. A learned potential proposed the poses, r²SCAN+rVV10 relaxed the best, and the other functionals took its lowest structure, which they relaxed again on metals and left as it was elsewhere, so another form may be lower in them. Each value is for the lowest structure found in which the adsorbate stays whole, counted from the clean slab and the free adsorbate, and is negative for binding. A member that reacted in every start, or in effect in its lowest structure, is missing. Reactions weren't searched for and no barrier was calculated, so a member with no remark on a lower product may be only metastable too. Members can also differ in their cell, as each one's coverage shows, and unlike surfaces in their slab's thickness and in how fully they're ended."], "members": [{"member": "bare β-Si₃N₄(0001)", "note": "0.7 per nm²; Hf bonded to the surface's N at 2.28 Å, with 4 Hf–C and 1 Hf–N bonds much stretched; counted from a metastable form of the clean slab; its class is unchecked against measurements; its own record has a doubt", "r²SCAN+rVV10": -7.59, "rev-vdW-DF2": -6.91, "RPBE-D3": -6.67, "HSE06-D3": -8.17, "ωB97M-V": -8.18}, {"member": "β-Si₃N₄(0001) with 6.0 F and 6.0 NH per nm²", "note": "0.7 per nm²; no bond to the surface; its class is unchecked against measurements", "r²SCAN+rVV10": -0.71, "rev-vdW-DF2": -0.56, "RPBE-D3": -0.64, "HSE06-D3": -0.76, "ωB97M-V": -0.78}, {"member": "β-Si₃N₄(0001) with 6.0 NH₂ and 6.0 NH per nm²", "note": "0.7 per nm²; hydrogen-bonded; its class is unchecked against measurements", "r²SCAN+rVV10": -0.89, "rev-vdW-DF2": -0.74, "RPBE-D3": -0.93, "HSE06-D3": -0.93, "ωB97M-V": -0.93}, {"member": "β-Si₃N₄(0001) with 6.0 OH and 6.0 NH per nm²", "note": "0.7 per nm²; hydrogen-bonded; counted from a metastable form of the clean slab; the search also met a lower product of a reaction, at -1.45 eV in r²SCAN+rVV10; its class is unchecked against measurements", "r²SCAN+rVV10": -1.01, "rev-vdW-DF2": -0.85, "RPBE-D3": -0.87, "HSE06-D3": -1.03, "ωB97M-V": -1.04}], "agreement": {"margin": 0.05, "all methods": {"on_each_member's_sign": {"agree": 4, "disagree": 0}, "on_each_pair's_order": {"agree": 5, "disagree": 1}}, "rev-vdW-DF2 against r²SCAN+rVV10": {"on_each_member's_sign": {"agree": 4, "disagree": 0}, "on_each_pair's_order": {"agree": 6, "disagree": 0}, "mean_difference": 0.285, "mean_absolute_difference_as_percent_of_the_mean_size": 11.2, "mean_absolute_difference_in_changes_between_members_as_percent_of_their_mean_size": 7.7}, "RPBE-D3 against r²SCAN+rVV10": {"on_each_member's_sign": {"agree": 4, "disagree": 0}, "on_each_pair's_order": {"agree": 5, "disagree": 1}, "mean_difference": 0.272, "mean_absolute_difference_as_percent_of_the_mean_size": 11.5, "mean_absolute_difference_in_changes_between_members_as_percent_of_their_mean_size": 14.2}, "HSE06-D3 against r²SCAN+rVV10": {"on_each_member's_sign": {"agree": 4, "disagree": 0}, "on_each_pair's_order": {"agree": 6, "disagree": 0}, "mean_difference": -0.173, "mean_absolute_difference_as_percent_of_the_mean_size": 6.8, "mean_absolute_difference_in_changes_between_members_as_percent_of_their_mean_size": 8.1}, "ωB97M-V against r²SCAN+rVV10": {"on_each_member's_sign": {"agree": 4, "disagree": 0}, "on_each_pair's_order": {"agree": 6, "disagree": 0}, "mean_difference": -0.182, "mean_absolute_difference_as_percent_of_the_mean_size": 7.2, "mean_absolute_difference_in_changes_between_members_as_percent_of_their_mean_size": 8.2}}}]}